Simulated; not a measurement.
{"material": "P31c Si₃N₄(10-10) on P2₁3 FeSi(110)", "family": "junctions of semiconductors and insulators", "design": {"substrate": "FeSi", "film": "Si3N4 P31c", "fit": 1}, "method": "One abrupt interface between two stoichiometric slabs in vacuum, at 0 K, with the film strained to the substrate. Indices are on the axes of each space group's standard setting. Each crystal was relaxed beforehand in r²SCAN+rVV10 in VASP. The learned potential PET-MAD ranked its faces and endings, and with D3 chose the arrangement, and but for magnetic metals and some other magnets set the film's thinning and inner displacements and each slab's far face, which DFT holds as they are. r²SCAN+rVV10 in our DFT code (PAW, 480 eV, dipole correction) relaxed up to 6 Å on each side of the interface, and the same atoms of each slab alone, for up to three pairs of endings. The values are those of the pair with the highest work of separation less the cost of its two cuts, which is the potential's less what the bare slabs gain in DFT. Band edges are those of the unstrained bulk crystals in HSE06, plus any spin–orbit shift from r²SCAN in VASP, lined up by the atoms' potentials in each slab's middle, and followed to the interface along any field there.", "check_against_measurements": {"summary": "The valence offsets were compared with published measurements on 103 pairs, whatever face was measured, and the conduction offsets on 40, many of them derived from measured gaps. They were 0.91 and 0.93 eV off (root mean square). Half of the valence offsets were within 0.38 eV, but 19 missed by over 1 eV, and the worst by 3.9 eV. Sorted afterwards, those with a face that is said to be made neutral by a partly filled plane, or with a warning of a field, did no better than predicting no change, and those with a gap of over 6 eV were about 1.2 eV off. The work and the dipole are unchecked. About a fifth of the library was added after this comparison: most of its magnets, ordered alloys and semimetals, every crystal of over 24 atoms, and those with Pr, Nd or a noble gas.", "properties": {"valence offset": {"bar": "missed, with a mean error in a change of 0.92 eV, against a bar of 0.35 and 1.76 for predicting no change", "least_change_taken_as_resolved": "0.95 eV"}, "conduction offset": {"bar": "missed, with a mean error in a change of 0.70 eV, against a bar of 0.35 and 1.42 for predicting no change", "least_change_taken_as_resolved": "0.95 eV"}}}, "warnings": ["FeSi is taken to have no magnetic order, and so has no spin here, whether or not r²SCAN would give it a moment.", "Only those faces of Si₃N₄ that have small cells were tried, so it may have one of lower energy.", "Nothing tests how far the two crystals would react in time, or whether this interface could be grown. Other faces, endings or oxygen contents can give very different values."], "caution": "Some of these results are doubtful; see the notes after them.", "substrate": {"formula": "FeSi", "space_group": "P2_13", "lattice_lengths_A": [4.399, 4.399, 4.399], "face": "(110)", "cells_in_the_ending": 1, "outer_planes_before_relaxing": "Si, FeSi at 0.6 Å, Fe₂ at 1.3 Å, FeSi at 2.1 Å", "on_the_relaxed_bare_face": "each element's outermost atom lies at a depth of 0.0 Å for Si and 0.6 Å for Fe", "hse06_gap_eV": 1.46, "r2scan_rvv10_gap_without_spin_orbit_coupling_eV": 0.33, "spin_orbit_coupling_included": false, "bare_ionisation_energy_eV": 5.95, "bare_electron_affinity_eV": 4.5}, "film": {"formula": "Si3N4", "space_group": "P31c", "lattice_lengths_A": [7.744, 7.744, 5.614], "face": "(10-10)", "cells_in_the_ending": 1, "outer_planes_before_relaxing": "Si, SiN at 0.7 Å, N₄ at 1.2 Å, Si at 1.7 Å (the cut goes through a plane of Si₂, and leaves it partly filled, with Si)", "on_the_relaxed_bare_face": "each element's outermost atom lies at a depth of 0.0 Å for Si and 0.1 Å for N", "note": "The lattice lengths are the unstrained crystal's, and the bare levels the strained film's.", "hse06_gap_eV": 6.14, "r2scan_rvv10_gap_without_spin_orbit_coupling_eV": 5.31, "spin_orbit_coupling_included": false, "bare_ionisation_energy_eV": 6.42, "bare_electron_affinity_eV": 0.27}, "fit": "2 cells of Si₃N₄(10-10) on 3 of FeSi(110), with [1-210] along [1-11], in 82.1 Å² and 360 atoms; the film is strained by −1.6% and −4.0% in the plane and +1.8% along its normal", "values": {"valence_offset_eV": -1.4, "conduction_offset_eV": 3.29, "work_of_separation_J_per_m2": 2.98, "shortest_distance_across_A": 1.73, "interface_dipole_eV": -0.94, "alignment": "straddling (type I), with the lower conduction edge in FeSi and the higher valence edge in FeSi"}, "standard_errors": {}, "definitions": {"valence_offset_eV": "The film's valence edge less the substrate's.", "conduction_offset_eV": "The film's conduction edge less the substrate's.", "work_of_separation_J_per_m2": "The energy to part the interface into two relaxed slabs, with the film still strained.", "shortest_distance_across_A": "The shortest distance between an atom of the substrate and one of the film.", "interface_dipole_eV": "How far joining raises the film's levels against the substrate's, from where a common vacuum level puts them."}, "search": ["the learned potential PET-MAD, with D3's dispersion, relaxed 64 placings of 2 pairs of endings, and has a work of separation of 3.17 J/m² for this one", "FeSi ends, before relaxing and in one cell of its face, in Si, FeSi at 0.6 Å, Fe₂ at 1.3 Å, FeSi at 2.1 Å", "Si₃N₄ ends, before relaxing and in one cell of its face, in Si, SiN at 0.7 Å, N₄ at 1.2 Å, Si at 1.7 Å (the cut goes through a plane of Si₂, and leaves it partly filled, with Si)"], "other_endings": ["in the same DFT with Si₃N₄ ending in N₂, Si₂N at 0.5 Å, Si at 1.1 Å, Si at 1.7 Å (the cut goes through a plane of N₄, and leaves it partly filled, with N₂), which ranks 0.22 J/m² behind: valence offset −1.43 eV, conduction offset +3.26 eV, dipole +0.93 eV and work of separation 2.53 J/m², with a bare ionisation energy of 8.32 eV for Si₃N₄ and N–Si nearest across (its joined cell's furthest atom, of Si, moved 2.05 Å; less sure, for next to no gap in the joined cell, states deep in a bare slab's gap, a rearranged joined cell and a rearranged bare slab)"], "bonding": "shortest distance across 1.73 Å (N–Si, the film's atom first); contacts within 1.17 times their covalent radii and 0.7 Å of both atoms' shortest: N–Si 7.3 per nm² at 1.73–1.86 Å, N–Fe 2.4 per nm² at 2.07–2.18 Å, Si–Fe 11.0 per nm² at 2.27–2.62 Å, Si–Si 2.4 per nm² at 2.42–2.48 Å", "structure": {"cell_A": [[4.399, 6.221, 0.0], [-8.797, 6.221, 0.0], [0.0, 0.0, 60.48]], "symbols": "Si Fe Si Fe Fe Fe Si Si Si Fe Si Fe Fe Fe Si Si Si Fe Si Fe Fe Fe Si Si Si Fe Si Fe Fe Fe Si Si Si Fe Si Fe Fe Fe Si Si Si Fe Si Fe Fe Fe Si Si Si Fe Si Fe Fe Fe Si Si Si Fe Si Fe Fe Fe Si Si Si Fe Si Fe Fe Fe Si Si Si Fe Si Fe Fe Fe Si Si Si Fe Si Fe Fe Fe Si Si Si Fe Si Fe Fe Fe Si Si Si Fe Si Fe Fe Fe Si Si Si Fe Si Fe Fe Fe Si Si Si Fe Si Fe Fe Fe Si Si Si Fe Si Fe Fe Fe Si Si Si Fe Si Fe Fe Fe Si Si Si Fe Si Fe Fe Fe Si Si Si Fe Si Fe Fe Fe Si Si Si Fe Si Fe Fe Fe Si Si Si Fe Si Fe Fe Fe Si Si Si Fe Si Fe Fe Fe Si Si Si Fe Si Fe Fe Fe Si Si Si Fe Si Fe Fe Fe Si Si Si Si N N N N N Si Si Si Si N N N N N N Si Si Si Si N N N N N Si Si Si Si N N N N N Si Si Si Si N N N N N N Si Si Si Si N N N N N Si Si Si Si N N N N N Si Si Si Si N N N N N N Si Si Si Si N N N N N Si Si Si Si N N N N N Si Si Si Si N N N N N N Si Si Si Si N N N N N Si Si Si Si N N N N N Si Si Si Si N N N N N N Si Si Si Si N N N N N Si Si Si Si N N N N N Si Si Si Si N N N N N N Si Si Si Si N N N N N Si Si", "substrate_atoms": 192, "positions_from_the_learned_potential_A": [[-1.74, 6.09, 7.87], [-3.93, 11.78, 8.44], [-2.65, 9.9, 8.46], [-0.47, 9.41, 9.09], [-2.67, 7.75, 9.25], [-6.1, 5.34, 10.0], [-0.42, 7.24, 9.78], [-3.99, 10.91, 10.53], [-1.79, 9.3, 10.9], [-3.92, 8.62, 11.47], [-2.6, 6.81, 11.48], [-0.49, 6.23, 12.19], [-2.69, 10.88, 12.35], [-1.71, 8.47, 13.03], [-4.8, 4.09, 13.03], [-4.0, 7.78, 13.59], [-1.8, 6.22, 14.01], [-3.9, 11.74, 14.58], [-2.6, 9.9, 14.58], [-0.5, 9.33, 15.28], [-2.7, 7.78, 15.43], [-6.1, 5.37, 16.13], [-0.4, 7.21, 16.13], [-4.0, 10.89, 16.7], [-1.8, 9.33, 17.12], [-3.9, 8.63, 17.69], [-2.6, 6.79, 17.69], [-0.5, 6.22, 18.39], [-2.7, 10.89, 18.54], [-1.7, 8.48, 19.25], [-4.8, 4.1, 19.25], [-4.0, 7.78, 19.81], [-1.8, 6.22, 20.23], [-3.9, 11.74, 20.8], [-2.6, 9.9, 20.8], [-0.5, 9.33, 21.5], [-2.7, 7.78, 21.65], [-6.1, 5.37, 22.36], [-0.4, 7.21, 22.36], [-4.0, 10.89, 22.92], [-1.8, 9.33, 23.34], [-3.9, 8.63, 23.91], [-2.6, 6.79, 23.91], [-0.5, 6.22, 24.61], [-2.7, 10.89, 24.76], [-1.7, 8.48, 25.47], [-4.8, 4.1, 25.47], [-4.0, 7.78, 26.03], [-1.8, 6.22, 26.45], [-3.9, 11.74, 27.02], [-2.61, 9.9, 27.02], [-0.51, 9.33, 27.72], [-2.71, 7.77, 27.88], [-6.11, 5.35, 28.61], [-0.41, 7.22, 28.59], [-4.04, 10.92, 29.14], [-1.92, 9.26, 29.5], [-3.96, 8.63, 30.25], [-2.66, 6.77, 30.28], [-4.93, 6.39, 30.79], [-2.79, 10.87, 30.98], [-1.64, 8.5, 31.61], [-4.98, 4.24, 31.12], [-4.11, 7.99, 32.92], [-6.14, 6.09, 7.87], [0.47, 5.55, 8.44], [1.75, 3.68, 8.46], [-4.87, 9.41, 9.09], [-7.07, 7.75, 9.25], [2.7, 5.34, 10.0], [-4.82, 7.24, 9.78], [0.41, 4.69, 10.53], [-6.19, 9.3, 10.9], [0.48, 2.4, 11.47], [-7.0, 6.81, 11.48], [-4.89, 6.23, 12.19], [1.71, 4.66, 12.35], [-6.11, 8.47, 13.03], [-4.8, 10.31, 13.03], [0.4, 1.56, 13.59], [-6.2, 6.22, 14.01], [0.5, 5.52, 14.58], [1.8, 3.68, 14.58], [-4.9, 9.33, 15.28], [-7.09, 7.78, 15.43], [2.7, 5.37, 16.13], [-4.8, 7.21, 16.13], [0.4, 4.67, 16.7], [-6.2, 9.33, 17.12], [0.5, 2.41, 17.69], [-7.0, 6.79, 17.69], [-4.9, 6.22, 18.39], [1.7, 4.67, 18.54], [-6.1, 8.48, 19.25], [-4.8, 10.32, 19.25], [0.4, 1.56, 19.81], [-6.2, 6.22, 20.23], [0.5, 5.52, 20.8], [1.8, 3.68, 20.8], [-4.9, 9.33, 21.5], [-7.09, 7.78, 21.65], [2.7, 5.37, 22.36], [-4.8, 7.21, 22.36], [0.4, 4.67, 22.92], [-6.2, 9.33, 23.34], [0.5, 2.41, 23.91], [-7.0, 6.79, 23.91], [-4.9, 6.22, 24.61], [1.7, 4.67, 24.76], [-6.1, 8.48, 25.47], [-4.8, 10.32, 25.47], [0.4, 1.56, 26.03], [-6.2, 6.22, 26.45], [0.5, 5.53, 26.99], [1.8, 3.68, 27.01], [-4.9, 9.33, 27.74], [-7.09, 7.77, 27.86], [2.66, 5.38, 28.58], [-4.81, 7.21, 28.6], [0.46, 4.69, 29.07], [-6.18, 9.28, 29.58], [0.5, 2.42, 30.01], [-7.07, 6.79, 30.17], [3.84, 6.31, 30.83], [1.67, 4.58, 30.99], [-6.1, 8.31, 31.83], [-4.94, 10.33, 31.53], [0.63, 2.55, 32.31], [2.65, 6.09, 7.87], [-3.93, 5.55, 8.44], [-2.65, 3.68, 8.46], [-0.47, 3.19, 9.09], [1.73, 7.75, 9.25], [-1.7, 5.34, 10.0], [-0.42, 1.02, 9.78], [-3.99, 4.69, 10.53], [-1.79, 3.08, 10.9], [0.48, 8.62, 11.47], [1.8, 6.81, 11.48], [3.91, 6.23, 12.19], [-2.69, 4.66, 12.35], [-1.71, 2.25, 13.03], [-0.4, 4.09, 13.03], [0.4, 7.78, 13.59], [2.6, 6.22, 14.01], [-3.9, 5.52, 14.58], [-2.6, 3.68, 14.58], [-0.5, 3.11, 15.28], [1.7, 7.78, 15.43], [-1.7, 5.37, 16.13], [-0.4, 0.99, 16.13], [-4.0, 4.67, 16.7], [-1.8, 3.11, 17.12], [0.5, 8.63, 17.69], [1.8, 6.79, 17.69], [3.9, 6.22, 18.39], [-2.7, 4.67, 18.54], [-1.7, 2.26, 19.25], [-0.4, 4.1, 19.25], [0.4, 7.78, 19.81], [2.6, 6.22, 20.23], [-3.9, 5.52, 20.8], [-2.6, 3.68, 20.8], [-0.5, 3.11, 21.5], [1.7, 7.78, 21.65], [-1.7, 5.37, 22.36], [-0.4, 0.99, 22.36], [-4.0, 4.67, 22.92], [-1.8, 3.11, 23.34], [0.5, 8.63, 23.91], [1.8, 6.79, 23.91], [3.9, 6.22, 24.61], [-2.7, 4.67, 24.76], [-1.7, 2.26, 25.47], [-0.4, 4.1, 25.47], [0.4, 7.78, 26.03], [2.6, 6.22, 26.45], [-3.9, 5.53, 26.99], [-2.6, 3.68, 26.99], [-0.49, 3.12, 27.68], [1.69, 7.77, 27.86], [-1.69, 5.39, 28.58], [-0.42, 0.98, 28.56], [-3.93, 4.71, 29.03], [-1.88, 3.06, 29.45], [0.45, 8.61, 30.2], [1.73, 6.78, 30.25], [-0.53, 6.35, 30.88], [-2.78, 4.58, 30.92], [-1.54, 2.31, 31.57], [-0.58, 4.23, 31.2], [-0.15, 5.97, 33.0], [-0.76, 2.14, 52.61], [0.38, 8.65, 51.91], [-4.03, 4.04, 52.43], [-2.29, 2.05, 52.05], [-0.89, 7.75, 52.24], [-4.12, 6.45, 52.03], [-1.56, 5.29, 51.68], [-3.15, 5.16, 51.4], [-0.44, 4.36, 50.86], [-2.14, 2.03, 50.25], [-0.94, 6.77, 50.91], [0.32, 5.7, 50.18], [0.61, 8.49, 50.09], [-3.43, 4.87, 49.71], [-1.18, 3.32, 49.7], [-1.57, 9.92, 49.66], [-1.98, 7.18, 49.54], [1.7, 5.61, 49.21], [-4.35, 3.55, 49.15], [-2.65, 5.91, 48.62], [-1.03, 3.53, 48.02], [-3.81, 6.58, 47.55], [-1.6, 5.07, 47.57], [1.58, 5.94, 47.49], [-4.46, 3.51, 47.43], [-1.96, 2.41, 47.11], [2.77, 6.99, 46.81], [1.11, 4.65, 46.45], [-3.29, 3.1, 46.26], [-1.63, 5.43, 45.89], [-1.96, 7.07, 45.6], [-0.06, 5.07, 45.28], [-2.82, 4.38, 45.22], [-1.61, 9.7, 45.13], [0.59, 8.14, 45.1], [-1.03, 8.16, 44.65], [1.76, 7.43, 44.07], [0.08, 5.06, 43.56], [-2.66, 4.03, 43.54], [-1.9, 2.52, 43.26], [-1.52, 5.19, 42.98], [-1.19, 7.93, 42.94], [1.01, 6.38, 42.94], [-3.72, 6.74, 42.9], [-4.1, 4.07, 42.63], [-0.46, 2.48, 42.34], [-2.12, 6.62, 42.32], [-0.44, 8.99, 41.81], [1.16, 6.61, 41.23], [-1.61, 9.7, 40.78], [0.59, 8.14, 40.75], [-0.62, 2.83, 40.66], [-2.26, 6.62, 40.6], [0.24, 5.52, 40.28], [0.57, 3.88, 39.99], [-1.08, 1.54, 39.62], [-1.09, 6.21, 39.43], [0.57, 8.54, 39.06], [-4.16, 3.96, 38.77], [-2.27, 1.95, 38.46], [-0.63, 7.5, 38.4], [-3.78, 6.59, 38.31], [-1.6, 5.02, 38.28], [-3.22, 5.05, 37.8], [-0.43, 4.31, 37.26], [-2.13, 1.95, 36.75], [-0.48, 7.14, 36.72], [0.3, 5.63, 36.45], [0.67, 8.3, 36.16], [-3.36, 4.81, 36.06], [-1.18, 3.24, 36.15], [-1.56, 9.83, 36.1], [-1.91, 7.18, 35.78], [1.71, 5.61, 35.49], [-4.35, 3.51, 35.51], [-2.6, 5.88, 34.89], [-1.03, 3.48, 34.45], [-3.84, 6.49, 33.89], [-1.31, 5.13, 34.05], [1.39, 6.03, 33.82], [-4.61, 3.5, 33.82], [-2.09, 2.42, 33.56], [2.75, 6.91, 33.09], [-3.45, 3.09, 32.58], [-5.16, 5.25, 52.61], [-4.01, 11.76, 51.91], [0.37, 0.93, 52.43], [-6.69, 5.16, 52.05], [-5.29, 10.86, 52.24], [0.28, 3.34, 52.03], [-5.96, 8.4, 51.68], [1.25, 2.04, 51.4], [-4.84, 7.47, 50.86], [-6.54, 5.14, 50.25], [-5.33, 9.88, 50.91], [-4.08, 8.81, 50.18], [-3.78, 11.6, 50.09], [0.97, 1.76, 49.71], [-5.57, 6.43, 49.7], [2.83, 6.81, 49.66], [2.42, 4.07, 49.54], [-2.7, 8.72, 49.21], [0.05, 0.44, 49.15], [1.75, 2.8, 48.62], [-5.43, 6.64, 48.02], [0.59, 3.47, 47.55], [-6.0, 8.18, 47.57], [-2.82, 9.05, 47.49], [-0.06, 0.4, 47.43], [-6.36, 5.52, 47.11], [-1.63, 10.1, 46.81], [-3.28, 7.76, 46.45], [-7.69, 6.21, 46.26], [-6.03, 8.54, 45.89], [2.44, 3.96, 45.6], [-4.46, 8.18, 45.28], [-7.22, 7.49, 45.22], [2.79, 6.59, 45.13], [-3.8, 11.25, 45.1], [3.36, 5.05, 44.65], [-2.64, 10.54, 44.07], [-4.32, 8.17, 43.56], [-7.06, 7.14, 43.54], [-6.3, 5.63, 43.26], [-5.92, 8.3, 42.98], [3.21, 4.82, 42.94], [-3.39, 9.49, 42.94], [0.68, 3.63, 42.9], [0.3, 0.96, 42.63], [-4.86, 5.59, 42.34], [2.28, 3.51, 42.32], [3.96, 5.88, 41.81], [-3.23, 9.72, 41.23], [2.79, 6.59, 40.78], [-3.81, 11.26, 40.75], [-5.02, 5.94, 40.66], [2.13, 3.51, 40.6], [-4.16, 8.63, 40.28], [-3.83, 6.99, 39.99], [-5.48, 4.65, 39.62], [-5.49, 9.32, 39.43], [-3.83, 11.65, 39.06], [0.24, 0.85, 38.77], [-6.67, 5.04, 38.48], [-5.04, 10.61, 38.4], [0.61, 3.47, 38.3], [-6.0, 8.12, 38.31], [1.18, 1.93, 37.82], [-4.83, 7.43, 37.29], [-6.54, 5.05, 36.77], [-4.89, 10.26, 36.72], [-4.13, 8.73, 36.43], [-3.74, 11.41, 36.22], [1.08, 1.69, 36.11], [-5.55, 6.34, 36.21], [2.86, 6.73, 36.1], [2.5, 4.1, 35.73], [-2.69, 8.67, 35.52], [0.08, 0.4, 35.54], [1.86, 2.73, 34.93], [-5.43, 6.54, 34.52], [0.55, 3.15, 33.94], [-5.78, 8.14, 33.93], [-2.93, 8.96, 33.79], [-0.14, 0.29, 33.84], [-6.53, 5.51, 33.8], [-1.84, 10.17, 33.22], [-7.67, 6.18, 32.65]], "relaxed_positions_A": [[-1.74, 6.09, 7.87], [-3.93, 11.78, 8.44], [-2.65, 9.9, 8.46], [-0.47, 9.41, 9.09], [-2.67, 7.75, 9.25], [-6.1, 5.34, 10.0], [-0.42, 7.24, 9.78], [-3.99, 10.91, 10.53], [-1.79, 9.3, 10.9], [-3.92, 8.62, 11.47], [-2.6, 6.81, 11.48], [-0.49, 6.23, 12.19], [-2.69, 10.88, 12.35], [-1.71, 8.47, 13.03], [-4.8, 4.09, 13.03], [-4.0, 7.78, 13.59], [-1.8, 6.22, 14.01], [-3.9, 11.74, 14.58], [-2.6, 9.9, 14.58], [-0.5, 9.33, 15.28], [-2.7, 7.78, 15.43], [-6.1, 5.37, 16.13], [-0.4, 7.21, 16.13], [-4.0, 10.89, 16.7], [-1.8, 9.33, 17.12], [-3.9, 8.63, 17.69], [-2.6, 6.79, 17.69], [-0.5, 6.22, 18.39], [-2.7, 10.89, 18.54], [-1.7, 8.48, 19.25], [-4.8, 4.1, 19.25], [-4.0, 7.78, 19.81], [-1.8, 6.22, 20.23], [-3.9, 11.74, 20.8], [-2.6, 9.9, 20.8], [-0.5, 9.33, 21.5], [-2.7, 7.78, 21.65], [-6.1, 5.37, 22.36], [-0.4, 7.21, 22.36], [-4.0, 10.89, 22.92], [-1.8, 9.33, 23.34], [-3.9, 8.63, 23.91], [-2.6, 6.79, 23.91], [-0.5, 6.22, 24.61], [-2.7, 10.89, 24.76], [-1.7, 8.48, 25.47], [-4.8, 4.1, 25.47], [-4.0, 7.78, 26.03], [-1.8, 6.22, 26.45], [-3.9, 11.74, 27.02], [-2.61, 9.9, 27.01], [-0.49, 9.33, 27.72], [-2.7, 7.77, 27.87], [-6.11, 5.36, 28.6], [-0.4, 7.21, 28.6], [-4.02, 10.93, 29.16], [-1.9, 9.32, 29.47], [-3.94, 8.65, 30.17], [-2.65, 6.78, 30.22], [-4.89, 6.42, 30.78], [-2.78, 10.87, 31.01], [-1.57, 8.51, 31.53], [-4.97, 4.28, 31.19], [-4.21, 8.0, 33.16], [-6.14, 6.09, 7.87], [0.47, 5.55, 8.44], [1.75, 3.68, 8.46], [-4.87, 9.41, 9.09], [-7.07, 7.75, 9.25], [2.7, 5.34, 10.0], [-4.82, 7.24, 9.78], [0.41, 4.69, 10.53], [-6.19, 9.3, 10.9], [0.48, 2.4, 11.47], [-7.0, 6.81, 11.48], [-4.89, 6.23, 12.19], [1.71, 4.66, 12.35], [-6.11, 8.47, 13.03], [-4.8, 10.31, 13.03], [0.4, 1.56, 13.59], [-6.2, 6.22, 14.01], [0.5, 5.52, 14.58], [1.8, 3.68, 14.58], [-4.9, 9.33, 15.28], [-7.09, 7.78, 15.43], [2.7, 5.37, 16.13], [-4.8, 7.21, 16.13], [0.4, 4.67, 16.7], [-6.2, 9.33, 17.12], [0.5, 2.41, 17.69], [-7.0, 6.79, 17.69], [-4.9, 6.22, 18.39], [1.7, 4.67, 18.54], [-6.1, 8.48, 19.25], [-4.8, 10.32, 19.25], [0.4, 1.56, 19.81], [-6.2, 6.22, 20.23], [0.5, 5.52, 20.8], [1.8, 3.68, 20.8], [-4.9, 9.33, 21.5], [-7.09, 7.78, 21.65], [2.7, 5.37, 22.36], [-4.8, 7.21, 22.36], [0.4, 4.67, 22.92], [-6.2, 9.33, 23.34], [0.5, 2.41, 23.91], [-7.0, 6.79, 23.91], [-4.9, 6.22, 24.61], [1.7, 4.67, 24.76], [-6.1, 8.48, 25.47], [-4.8, 10.32, 25.47], [0.4, 1.56, 26.03], [-6.2, 6.22, 26.45], [0.5, 5.53, 27.0], [1.8, 3.68, 27.02], [-4.89, 9.34, 27.73], [-7.09, 7.77, 27.87], [2.68, 5.39, 28.58], [-4.81, 7.22, 28.59], [0.48, 4.68, 29.08], [-6.19, 9.3, 29.58], [0.48, 2.42, 30.05], [-7.05, 6.8, 30.25], [3.84, 6.32, 30.95], [1.65, 4.58, 31.0], [-5.98, 8.41, 31.85], [-4.92, 10.34, 31.57], [0.72, 2.73, 32.33], [2.65, 6.09, 7.87], [-3.93, 5.55, 8.44], [-2.65, 3.68, 8.46], [-0.47, 3.19, 9.09], [1.73, 7.75, 9.25], [-1.7, 5.34, 10.0], [-0.42, 1.02, 9.78], [-3.99, 4.69, 10.53], [-1.79, 3.08, 10.9], [0.48, 8.62, 11.47], [1.8, 6.81, 11.48], [3.91, 6.23, 12.19], [-2.69, 4.66, 12.35], [-1.71, 2.25, 13.03], [-0.4, 4.09, 13.03], [0.4, 7.78, 13.59], [2.6, 6.22, 14.01], [-3.9, 5.52, 14.58], [-2.6, 3.68, 14.58], [-0.5, 3.11, 15.28], [1.7, 7.78, 15.43], [-1.7, 5.37, 16.13], [-0.4, 0.99, 16.13], [-4.0, 4.67, 16.7], [-1.8, 3.11, 17.12], [0.5, 8.63, 17.69], [1.8, 6.79, 17.69], [3.9, 6.22, 18.39], [-2.7, 4.67, 18.54], [-1.7, 2.26, 19.25], [-0.4, 4.1, 19.25], [0.4, 7.78, 19.81], [2.6, 6.22, 20.23], [-3.9, 5.52, 20.8], [-2.6, 3.68, 20.8], [-0.5, 3.11, 21.5], [1.7, 7.78, 21.65], [-1.7, 5.37, 22.36], [-0.4, 0.99, 22.36], [-4.0, 4.67, 22.92], [-1.8, 3.11, 23.34], [0.5, 8.63, 23.91], [1.8, 6.79, 23.91], [3.9, 6.22, 24.61], [-2.7, 4.67, 24.76], [-1.7, 2.26, 25.47], [-0.4, 4.1, 25.47], [0.4, 7.78, 26.03], [2.6, 6.22, 26.45], [-3.9, 5.53, 26.99], [-2.6, 3.68, 26.99], [-0.49, 3.12, 27.69], [1.7, 7.77, 27.87], [-1.67, 5.38, 28.58], [-0.41, 0.98, 28.59], [-3.93, 4.73, 29.05], [-1.86, 3.08, 29.47], [0.45, 8.63, 30.17], [1.73, 6.77, 30.25], [-0.53, 6.41, 30.94], [-2.8, 4.6, 30.93], [-1.54, 2.33, 31.6], [-0.6, 4.28, 31.24], [-0.19, 5.94, 33.08], [-0.8, 2.1, 52.73], [0.34, 8.6, 52.03], [-4.07, 4.0, 52.55], [-2.34, 2.0, 52.17], [-0.94, 7.7, 52.36], [-4.17, 6.41, 52.15], [-1.61, 5.25, 51.8], [-3.19, 5.11, 51.51], [-0.49, 4.31, 50.98], [-2.18, 1.99, 50.37], [-0.98, 6.72, 51.02], [0.28, 5.66, 50.3], [0.57, 8.44, 50.2], [-3.47, 4.82, 49.83], [-1.22, 3.27, 49.82], [-1.61, 9.88, 49.78], [-2.03, 7.13, 49.66], [1.66, 5.56, 49.32], [-4.4, 3.5, 49.27], [-2.69, 5.86, 48.73], [-1.07, 3.48, 48.13], [-3.85, 6.53, 47.67], [-1.65, 5.02, 47.69], [1.54, 5.9, 47.6], [-4.51, 3.46, 47.55], [-2.0, 2.36, 47.23], [2.72, 6.94, 46.93], [1.07, 4.61, 46.57], [-3.33, 3.05, 46.37], [-1.68, 5.38, 46.01], [-2.0, 7.03, 45.72], [-0.11, 5.02, 45.4], [-2.86, 4.34, 45.34], [-1.65, 9.66, 45.24], [0.55, 8.09, 45.22], [-1.08, 8.12, 44.77], [1.71, 7.39, 44.19], [0.04, 5.02, 43.67], [-2.7, 3.99, 43.66], [-1.95, 2.47, 43.37], [-1.56, 5.14, 43.1], [-1.24, 7.89, 43.06], [0.96, 6.33, 43.06], [-3.76, 6.69, 43.02], [-4.14, 4.03, 42.74], [-0.51, 2.43, 42.46], [-2.16, 6.58, 42.44], [-0.48, 8.94, 41.92], [1.12, 6.56, 41.35], [-1.65, 9.65, 40.89], [0.54, 8.1, 40.87], [-0.66, 2.79, 40.78], [-2.31, 6.57, 40.72], [0.2, 5.47, 40.4], [0.52, 3.83, 40.1], [-1.13, 1.5, 39.74], [-1.13, 6.16, 39.55], [0.52, 8.49, 39.18], [-4.2, 3.92, 38.89], [-2.31, 1.91, 38.57], [-0.66, 7.45, 38.51], [-3.83, 6.54, 38.42], [-1.64, 4.98, 38.38], [-3.27, 5.0, 37.91], [-0.47, 4.27, 37.36], [-2.17, 1.91, 36.86], [-0.51, 7.09, 36.83], [0.26, 5.58, 36.54], [0.63, 8.26, 36.28], [-3.39, 4.77, 36.17], [-1.21, 3.2, 36.24], [-1.59, 9.79, 36.2], [-1.95, 7.14, 35.89], [1.67, 5.58, 35.58], [-4.38, 3.46, 35.62], [-2.65, 5.84, 35.0], [-1.05, 3.45, 34.53], [-3.91, 6.47, 34.03], [-1.36, 5.1, 34.12], [1.34, 6.04, 33.91], [-4.61, 3.43, 33.91], [-2.1, 2.39, 33.6], [2.71, 6.89, 33.15], [-3.44, 3.1, 32.65], [-5.2, 5.21, 52.73], [-4.06, 11.71, 52.03], [0.33, 0.89, 52.55], [-6.73, 5.11, 52.17], [-5.34, 10.81, 52.36], [0.23, 3.3, 52.15], [-6.01, 8.36, 51.8], [1.21, 2.0, 51.51], [-4.89, 7.43, 50.98], [-6.58, 5.1, 50.37], [-5.38, 9.83, 51.02], [-4.12, 8.77, 50.3], [-3.83, 11.55, 50.2], [0.92, 1.71, 49.83], [-5.62, 6.38, 49.82], [2.79, 6.77, 49.78], [2.37, 4.02, 49.66], [-2.74, 8.67, 49.32], [0.0, 0.39, 49.27], [1.7, 2.75, 48.73], [-5.47, 6.59, 48.13], [0.55, 3.42, 47.67], [-6.05, 8.13, 47.69], [-2.86, 9.01, 47.6], [-0.11, 0.35, 47.55], [-6.4, 5.47, 47.23], [-1.68, 10.05, 46.93], [-3.33, 7.72, 46.57], [-7.73, 6.16, 46.37], [-6.07, 8.49, 46.01], [2.4, 3.92, 45.72], [-4.5, 8.13, 45.4], [-7.26, 7.45, 45.34], [2.75, 6.55, 45.24], [-3.85, 11.2, 45.22], [3.32, 5.01, 44.77], [-2.68, 10.5, 44.19], [-4.36, 8.13, 43.67], [-7.1, 7.1, 43.66], [-6.34, 5.58, 43.37], [-5.96, 8.25, 43.1], [3.16, 4.78, 43.06], [-3.44, 9.44, 43.06], [0.64, 3.58, 43.02], [0.25, 0.92, 42.74], [-4.9, 5.54, 42.46], [2.24, 3.46, 42.44], [3.91, 5.83, 41.92], [-3.28, 9.67, 41.35], [2.75, 6.54, 40.89], [-3.86, 11.21, 40.87], [-5.06, 5.9, 40.78], [2.09, 3.46, 40.72], [-4.2, 8.58, 40.4], [-3.87, 6.94, 40.1], [-5.53, 4.61, 39.74], [-5.53, 9.27, 39.55], [-3.88, 11.6, 39.18], [0.2, 0.81, 38.89], [-6.71, 5.0, 38.59], [-5.08, 10.56, 38.51], [0.56, 3.43, 38.41], [-6.04, 8.08, 38.42], [1.14, 1.89, 37.94], [-4.88, 7.38, 37.39], [-6.58, 5.0, 36.88], [-4.94, 10.22, 36.83], [-4.18, 8.69, 36.54], [-3.78, 11.36, 36.32], [1.03, 1.64, 36.22], [-5.61, 6.29, 36.3], [2.81, 6.68, 36.22], [2.46, 4.05, 35.81], [-2.73, 8.63, 35.65], [0.02, 0.35, 35.67], [1.8, 2.67, 35.04], [-5.52, 6.45, 34.6], [0.53, 3.1, 34.02], [-5.88, 8.05, 34.0], [-3.0, 8.95, 33.95], [-0.21, 0.23, 33.98], [-6.58, 5.41, 33.82], [-1.84, 10.04, 33.27], [-7.88, 5.93, 32.77]], "largest_force_eV_per_A": 0.066}, "notes_on_the_results": {"warnings": ["Alone, the slab of FeSi has states deep in its gap, as a face that isn't fully reconstructed does. Its bare levels, the dipole and the work may therefore be far from a real surface's, and so may the line-up where the crystals hardly bond.", "Alone, the slab of Si₃N₄ has states deep in its gap, as a face that isn't fully reconstructed does. Its bare levels, the dipole and the work may therefore be far from a real surface's, and so may the line-up where the crystals hardly bond.", "The joined cell has next to no gap in r²SCAN, so the offsets depend on how the states there are filled.", "The joined cell has rearranged, moving an atom of Si in FeSi by 2.1 Å, and another search could end elsewhere.", "The crystals have begun to react or mix, and the values include that. These atoms have lost at least half of their shortest bonds to their own crystal, and are bonded to the other: 2 Si of FeSi (from Fe to N)."]}, "run_times": ["structure search with the learned potential PET-MAD and D3 (360 atoms): 3,002 s on 16 vCPUs (AMD EPYC).", "r²SCAN+rVV10 potentials and edges of a bulk crystal in our DFT code, 2 runs (8 to 28 atoms): 6 to 8 s each on 16 vCPUs (AMD EPYC).", "HSE06 band edges of a bulk crystal in our DFT code, 2 runs (8 to 28 atoms): 10 to 12 s each on 16 vCPUs (AMD EPYC).", "r²SCAN+rVV10 relaxation of a slab in our DFT code, 5 runs (168 to 360 atoms): 76 to 2,872 s each on 16 vCPUs (AMD EPYC).", "r²SCAN+rVV10 single point of a slab in our DFT code, 5 runs (168 to 360 atoms): 74 to 876 s each on 16 vCPUs (AMD EPYC, Intel Xeon)."]}